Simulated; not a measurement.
{"property": "local vibrational modes of a defect", "host": "bixbyite Y₂O₃", "formula": "Y2O3", "defect": "F on a site of O paired with Si on a site of Y", "symbol": "F_O–Si_Y", "charge": "-1", "space_group_of_the_host": "Ia-3", "series": ["Local modes of Si on a site of Y paired with another defect, in bixbyite Y₂O₃", "Local modes of F_O–Si_Y in bixbyite Y₂O₃, by charge", "Local modes of F_O–Si_Y(-1) across hosts"], "method": "Every value is calculated by DFT, and not measured, in the plane-wave PAW program VASP 6.6.1, and is in the meta-GGA r²SCAN unless it's under another method's name. The cell has 80 sites, on the lattice of r²SCAN in our DFT code, with one mean-value k-point, a cutoff of 500 eV and the PAW files F_GW_new, O_GW_new, Si and Y_sv. Its charge has a uniform background, and its forces no correction for that. Each run began with a rough one in PBEsol, from neutral atoms, whose mismatch in charge can set off a BRMIX warning there. The form and spin that it starts from were the lowest at this charge in HSE06, in a search of many sites, shapes and spins in our DFT code, on an earlier build, in which this charge is stable for some Fermi levels. That leaves out states whose carrier spreads into the host's bands. Such a search misses a lower form in about 4% of cases. r²SCAN relaxed that start, and moved each light atom (Si#2 and F#1) by ±0.02 Å along three axes. The other force constants began as the perfect supercell's in r²SCAN, with guessed springs for new bonds. Those that a local mode needs were then calculated, by further moves along it, until at least 95% of it lay along calculated moves. That analysis is by our own code. To compare methods, the screened hybrid HSE06 and the GGAs PBEsol and RPBE were each set to relax the defect in that cell, and to move it there along the highest of those modes, up to three (only the highest of a degenerate set), allowing for a small change in their shape. All keep that one lattice. Each method's own would change its values. There is no dispersion term, spin–orbit coupling, temperature or zero-point expansion of the lattice.", "lab_check": "For modes of heavier atoms, r²SCAN passed a check against 45 measured lines in semiconductors, with none in an oxide. It found no mode for one. Its harmonic values of the rest were 2.0% off on average and 9% at worst, and its changes between defects in one host were 8% off, with the right sign in 269 of the 270 that were over 3%. HSE06 was about 2% off, and PBEsol and RPBE 3 to 4% too low. Over both H and heavier atoms, 45 isotope shifts were 4.6% off. Most of the measured lines were read in abstracts, reviews and tables, and no mode in a gap of the host's bands was among them.", "known_error": "In 95 defects in oxides, nitrides and other crystals with wide gaps, a cell of about twice this size changed local modes by 0.5% on average and 2.6% at most, but for one that relaxed otherwise. A 2×2×2 k-mesh changed those of about 120 defects by 0.2% on average and 3% at most. Harder PAW files at 950 eV changed 115 defects' modes by 0.5% on average and 7% at most. Moving every atom changed three defects' by at most 0.2%. A mode near a band's edge can count as local in one cell and not in another, and one can be missed if it's weakly localised, above all in a gap, or if it lies mostly on a displaced neighbour. Under 1,000 cm⁻¹ HSE06's values, which come from its forces, are now and then rough. ", "definitions": "A local mode here lies outside the perfect crystal's phonon bands (over 1% above their top, or in a gap and 2.5% clear of them), and has at least 30% of its kinetic energy on the light atoms and their neighbours. The defect's other atoms may have modes of their own, which are given apart, and only where they were calculated and lie over 2% above the bands. The point group is that of the atoms within about 3 Å of the defect, to 0.05 Å. Modes that it makes degenerate are given as one, at their mean, since the cell's shape and its k-points can split them, and can lower the point group too. Wavenumbers are harmonic unless they're called anharmonic, and are for each element's commonest isotope. Whether a mode shows in infrared absorption or Raman scattering isn't calculated. A light atom's force constants and own wavenumbers are with every other atom held, along its three principal axes, and aren't lines of a spectrum. Its quartiles are those of the wavenumbers among which its kinetic energy along that axis is shared once all atoms move. Inside the host's bands these are rough, since they rest mostly on the perfect crystal's force constants, and are no sharp lines. A small v is a vacancy.", "structure_in_r²SCAN": {"shape": "One F lies 0.85 Å from a 4-fold site of O, with 3 Y at 2.19 to 2.37 Å and 4 O at 2.72 to 2.82 Å. One Si lies between the sites, with 2 O at 1.70 to 1.72 Å. A 6-fold site of Y is empty, 3.09 Å from the F and 1.07 Å from the Si. Those two atoms are 3.07 Å apart.", "point_group": "C1", "atoms_Å": {"F#1": "0.000 0.000 0.000", "Si#2": "2.139 -1.208 -1.843", "O#3": "2.878 -0.829 -3.332", "O#4": "2.862 -2.649 -1.251", "Y#5": "-1.129 -1.837 0.406", "Y#6": "1.740 1.306 0.391", "Y#7": "-1.027 0.923 -1.925", "O#8": "-2.394 -0.689 -1.100"}, "largest_force_left_eV/Å": 0.009}, "electrons_in_r²SCAN": {"net_spin_μB": 1, "moments_in_the_atoms'_spheres_μB": {"Si#2": 0.2}, "least_gap_within_one_spin_at_the_k_point_eV": 1.81, "energies_of_other_net_spins_above_it_unrelaxed_eV": {"3 μB": 3.66}}, "top_of_the_host's_phonon_bands_in_r²SCAN": "619 cm⁻¹, from the force constants of a perfect cell of 160 sites. Those lack the long-range field of the longest longitudinal optical waves, which may lie higher, or in a gap. Without that field a gap among the optical bands can also close, and a mode in it then isn't listed.", "local_modes": [{"r²SCAN_wavenumber_cm⁻¹": 753, "degeneracy": 1, "lies": "22% above the host's phonon bands", "motion": "It mainly stretches O#3–Si#2.", "shares_of_its_kinetic_energy": {"O#3": 0.63, "Si#2": 0.29}, "moves_for_a_longest_of_1": {"Si#2": "-0.19 -0.12 0.46", "O#3": "0.44 0.11 -0.89", "O#4": "-0.01 0.06 -0.06"}, "changes_of_bonds_with_those_moves": {"Si#2–O#3": 1.51, "Si#2–O#4": -0.26}, "direction_of_Si#2's_move": "26° from a ⟨100⟩ direction", "isotopes_in_r²SCAN": [{"change": "³⁰Si in place of ²⁸Si at Si#2", "wavenumber_cm⁻¹": 746, "shift_cm⁻¹": -7.2}, {"change": "¹⁸O in place of ¹⁶O at O#3", "wavenumber_cm⁻¹": 729, "shift_cm⁻¹": -23.8}], "by_method_cm⁻¹": {"r²SCAN": 753, "HSE06": 763, "PBEsol": 714, "RPBE": 725}, "methods'_range_as_%_of_their_mean": 6.5}, {"r²SCAN_wavenumber_cm⁻¹": 722, "degeneracy": 1, "lies": "17% above the host's phonon bands", "motion": "It mainly stretches O#4–Si#2.", "shares_of_its_kinetic_energy": {"O#4": 0.63, "Si#2": 0.26, "O#3": 0.02}, "moves_for_a_longest_of_1": {"Si#2": "-0.23 0.42 -0.08", "O#3": "0.10 -0.03 -0.15", "O#4": "0.42 -0.88 0.22"}, "changes_of_bonds_with_those_moves": {"Si#2–O#3": 0.11, "Si#2–O#4": 1.47}, "direction_of_Si#2's_move": "19° from a ⟨110⟩ direction", "isotopes_in_r²SCAN": [{"change": "³⁰Si in place of ²⁸Si at Si#2", "wavenumber_cm⁻¹": 716, "shift_cm⁻¹": -6.2}, {"change": "¹⁸O in place of ¹⁶O at O#4", "wavenumber_cm⁻¹": 697, "shift_cm⁻¹": -25.4}], "by_method_cm⁻¹": {"r²SCAN": 722, "HSE06": 728, "PBEsol": 686, "RPBE": 693}, "methods'_range_as_%_of_their_mean": 6.0}], "light_atoms_in_r²SCAN": [{"atom": "Si#2", "neighbours_Å": {"O#3": 1.705, "O#4": 1.717}, "angle_between_them_°": 108, "principal_axes": [{"axis": "-0.15 -0.52 0.84", "force_constant_eV/Å²": 24.6, "own_wavenumber_cm⁻¹": 489, "quartiles_cm⁻¹": [240, 300, 750]}, {"axis": "-0.64 0.70 0.32", "force_constant_eV/Å²": 19.1, "own_wavenumber_cm⁻¹": 430, "quartiles_cm⁻¹": [230, 280, 500]}, {"axis": "0.75 0.49 0.44", "force_constant_eV/Å²": 4.32, "own_wavenumber_cm⁻¹": 205, "quartiles_cm⁻¹": [180, 200, 220]}]}, {"atom": "F#1", "neighbours_Å": {"Y#5": 2.194, "Y#6": 2.211, "Y#7": 2.369, "O#8": 2.724}, "principal_axes": [{"axis": "-0.69 -0.72 0.01", "force_constant_eV/Å²": 15.7, "own_wavenumber_cm⁻¹": 474, "quartiles_cm⁻¹": [450, 470, 540]}, {"axis": "0.45 -0.42 0.79", "force_constant_eV/Å²": 4.55, "own_wavenumber_cm⁻¹": 255, "quartiles_cm⁻¹": [230, 250, 260]}, {"axis": "-0.57 0.55 0.62", "force_constant_eV/Å²": 2.75, "own_wavenumber_cm⁻¹": 199, "quartiles_cm⁻¹": [160, 170, 190]}]}], "bonds_by_method_Å": {"mean from Si#2 to O#3 and O#4": {"r²SCAN": 1.711, "HSE06": 1.708, "PBEsol": 1.728, "RPBE": 1.729}, "mean from F#1 to Y#5 and Y#6": {"r²SCAN": 2.202, "HSE06": 2.204, "PBEsol": 2.206, "RPBE": 2.204}}, "host_crystal": {"primitive_cell_Å": ["5.3045 5.3045 5.3045", "5.3045 -5.3045 -5.3045", "-5.3045 5.3045 -5.3045"], "supercell_matrices": {"80 sites": [[1, 0, 1], [0, 1, 1], [-1, -1, 0]]}}, "run_times": ["r²SCAN relaxation, force constants and local modes, in VASP, in the small cell (80 atoms): 2,965 s on 32 vCPUs (AMD EPYC).", "HSE06 relaxation and displacements, in VASP, in the small cell (80 atoms): 7,380 s on 32 vCPUs (Intel Xeon).", "PBEsol relaxation and displacements, in VASP, in the small cell (80 atoms): 1,410 s on 16 vCPUs (AMD EPYC).", "RPBE relaxation and displacements, in VASP, in the small cell (80 atoms): 1,240 s on 16 vCPUs (Intel Xeon).", "r²SCAN single point at another spin, in VASP, in the small cell (80 atoms): 285 s on 16 vCPUs (AMD EPYC)."]}